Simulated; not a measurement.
{"material": "Fd-3m Y₂Ti₂O₇(110) on F-43m CdS(110)", "family": "junctions of semiconductors and insulators", "design": {"substrate": "CdS F-43m", "film": "Y2Ti2O7", "fit": 1}, "method": "One abrupt interface between two stoichiometric slabs in vacuum, at 0 K, with the film strained to the substrate. Indices are on the axes of each space group's standard setting. Each crystal was relaxed beforehand in r²SCAN+rVV10 in VASP. The learned potential PET-MAD ranked its faces and endings, and with D3 chose the arrangement, and but for magnetic metals and some other magnets set the film's thinning and inner displacements and each slab's far face, which DFT holds as they are. r²SCAN+rVV10 in our DFT code (PAW, 480 eV, dipole correction) relaxed up to 6 Å on each side of the interface, and the same atoms of each slab alone, for up to three pairs of endings. The values are those of the pair with the highest work of separation less the cost of its two cuts, which is the potential's less what the bare slabs gain in DFT. Band edges are those of the unstrained bulk crystals in HSE06, plus any spin–orbit shift from r²SCAN in VASP, lined up by the atoms' potentials in each slab's middle, and followed to the interface along any field there.", "check_against_measurements": {"summary": "The valence offsets were compared with published measurements on 103 pairs, whatever face was measured, and the conduction offsets on 40, many of them derived from measured gaps. They were 0.91 and 0.93 eV off (root mean square). Half of the valence offsets were within 0.38 eV, but 19 missed by over 1 eV, and the worst by 3.9 eV. Sorted afterwards, those with a face that is said to be made neutral by a partly filled plane, or with a warning of a field, did no better than predicting no change, and those with a gap of over 6 eV were about 1.2 eV off. The work and the dipole are unchecked. About a fifth of the library was added after this comparison: most of its magnets, ordered alloys and semimetals, every crystal of over 24 atoms, and those with Pr, Nd or a noble gas.", "properties": {"valence offset": {"bar": "missed, with a mean error in a change of 0.92 eV, against a bar of 0.35 and 1.76 for predicting no change", "least_change_taken_as_resolved": "0.95 eV"}, "conduction offset": {"bar": "missed, with a mean error in a change of 0.70 eV, against a bar of 0.35 and 1.42 for predicting no change", "least_change_taken_as_resolved": "0.95 eV"}}}, "known_limit": "Our DFT code often warns that a k-mesh, which is shifted off Γ, lacks the crystal's symmetry. For 107 bulk crystals with that warning, the HSE06 gaps were within 0.1 eV of VASP's. Its effect on the slabs is untested.", "warnings": ["Nothing tests how far the two crystals would react in time, or whether this interface could be grown. Other faces, endings or oxygen contents can give very different values."], "caution": "Some of these results are doubtful; see the notes after them.", "substrate": {"formula": "CdS", "space_group": "F-43m", "lattice_lengths_A": [5.862, 5.862, 5.862], "face": "(110)", "cells_in_the_ending": 1, "outer_planes_before_relaxing": "CdS, CdS at 2.1 Å", "on_the_relaxed_bare_face": "each element's outermost atom lies at a depth of 0.0 Å for S and 0.7 Å for Cd", "hse06_gap_eV": 2.11, "r2scan_rvv10_gap_without_spin_orbit_coupling_eV": 1.5, "spin_orbit_coupling_included": true, "bare_ionisation_energy_eV": 6.7, "bare_electron_affinity_eV": 4.59}, "film": {"formula": "Y2Ti2O7", "space_group": "Fd-3m", "lattice_lengths_A": [10.079, 10.079, 10.079], "face": "(110)", "cells_in_the_ending": 1, "outer_planes_before_relaxing": "O₂, YTi at 0.3 Å, O₂ at 0.6 Å, Y₂Ti₂O₆ at 2.1 Å (the cut goes through a plane of O₄, and leaves it partly filled, with O₂)", "on_the_relaxed_bare_face": "each element's outermost atom lies at a depth of 0.0 Å for O, 0.3 Å for Y and 0.3 Å for Ti", "note": "The lattice lengths are the unstrained crystal's, and the bare levels the strained film's.", "hse06_gap_eV": 4.5, "r2scan_rvv10_gap_without_spin_orbit_coupling_eV": 3.29, "spin_orbit_coupling_included": true, "bare_ionisation_energy_eV": 7.06, "bare_electron_affinity_eV": 2.56}, "fit": "1 cell of Y₂Ti₂O₇(110) on 3 of CdS(110), with [1-10] along [1-1-2], in 72.9 Å² and 198 atoms; the film is strained by +0.7% and +0.7% in the plane and −0.4% along its normal", "values": {"valence_offset_eV": -1.15, "conduction_offset_eV": 1.24, "work_of_separation_J_per_m2": 0.5, "shortest_distance_across_A": 2.19, "interface_dipole_eV": -0.79, "alignment": "straddling (type I), with the lower conduction edge in CdS and the higher valence edge in CdS"}, "standard_errors": {}, "definitions": {"valence_offset_eV": "The film's valence edge less the substrate's.", "conduction_offset_eV": "The film's conduction edge less the substrate's.", "work_of_separation_J_per_m2": "The energy to part the interface into two relaxed slabs, with the film still strained.", "shortest_distance_across_A": "The shortest distance between an atom of the substrate and one of the film.", "interface_dipole_eV": "How far joining raises the film's levels against the substrate's, from where a common vacuum level puts them."}, "search": ["the learned potential PET-MAD, with D3's dispersion, relaxed 32 placings, and has a work of separation of 0.53 J/m² for this one", "CdS ends, before relaxing and in one cell of its face, in CdS, CdS at 2.1 Å", "Y₂Ti₂O₇ ends, before relaxing and in one cell of its face, in O₂, YTi at 0.3 Å, O₂ at 0.6 Å, Y₂Ti₂O₆ at 2.1 Å (the cut goes through a plane of O₄, and leaves it partly filled, with O₂)"], "other_endings": [], "bonding": "shortest distance across 2.19 Å (O–Cd, the film's atom first); contacts within 1.17 times their covalent radii and 0.7 Å of both atoms' shortest: O–Cd 2.7 per nm² at 2.19–2.44 Å, Ti–S 1.4 per nm² at 2.57 Å, Y–S 1.4 per nm² at 3.00 Å", "structure": {"cell_A": [[4.145, 5.862, 0.0], [-8.29, 5.862, 0.0], [0.0, 0.0, 57.6]], "symbols": "Cd S Cd S Cd S Cd S Cd S Cd S Cd S Cd S Cd S Cd S Cd S Cd S Cd S Cd S Cd S Cd S Cd S Cd S Cd S Cd S Cd S Cd S Cd S Cd S Cd S Cd S Cd S Cd S Cd S Cd S Cd S Cd S Cd S O O Y Ti O O Y Y Ti Ti O O O O O O O O O O Y Y Ti Ti O O O O Y Y Ti Ti O O O O O O O O O O Y Y Ti Ti O O O O Y Y Ti Ti O O O O O O O O O O Y Y Ti Ti O O O O Y Y Ti Ti O O O O O O O O O O Y Y Ti Ti O O O O Y Y Ti Ti O O O O O O O O O O Y Y Ti Ti O O O O Y Y Ti Ti O O O O O O O O Y Ti O O", "substrate_atoms": 66, "positions_from_the_learned_potential_A": [[-4.14, 6.3, 7.36], [-2.06, 7.45, 6.71], [-2.07, 8.83, 8.81], [-4.14, 10.28, 8.98], [-4.14, 5.91, 11.05], [-2.07, 7.37, 10.95], [-2.07, 8.79, 13.06], [-4.15, 10.26, 13.06], [-4.15, 5.86, 15.13], [-2.07, 7.33, 15.13], [-2.07, 8.79, 17.2], [-4.15, 10.26, 17.2], [-4.15, 5.86, 19.27], [-2.07, 7.33, 19.27], [-2.07, 8.79, 21.35], [-4.15, 10.26, 21.35], [-4.13, 5.87, 23.4], [-2.03, 7.31, 23.42], [-1.96, 8.78, 25.49], [-4.0, 10.22, 25.43], [-4.06, 6.38, 27.12], [-2.13, 7.71, 27.76], [0.01, 0.44, 7.36], [-6.21, 7.45, 6.71], [2.08, 2.96, 8.81], [0.01, 4.42, 8.98], [0.0, 0.05, 11.05], [-6.21, 7.37, 10.95], [2.07, 2.93, 13.06], [0.0, 4.4, 13.06], [0.0, 0.0, 15.13], [-6.22, 7.33, 15.13], [2.07, 2.93, 17.2], [0.0, 4.4, 17.2], [0.0, 0.0, 19.27], [-6.22, 7.33, 19.27], [2.07, 2.93, 21.35], [0.0, 4.4, 21.35], [0.02, 0.04, 23.42], [-6.19, 7.36, 23.44], [2.11, 3.09, 25.47], [-0.11, 4.32, 25.47], [-7.96, 5.87, 27.44], [-6.18, 7.58, 27.59], [0.01, 6.3, 7.36], [-2.06, 1.59, 6.71], [-2.07, 2.96, 8.81], [-4.14, 4.42, 8.98], [0.0, 5.91, 11.05], [-2.07, 1.51, 10.95], [-2.07, 2.93, 13.06], [-4.15, 4.4, 13.06], [0.0, 5.86, 15.13], [-2.07, 1.47, 15.13], [-2.07, 2.93, 17.2], [-4.15, 4.4, 17.2], [0.0, 5.86, 19.27], [-2.07, 1.47, 19.27], [-2.07, 2.93, 21.35], [-4.15, 4.4, 21.35], [0.01, 5.82, 23.42], [2.06, 7.3, 23.35], [-2.1, 2.82, 25.52], [-4.07, 4.45, 25.54], [-0.34, 6.14, 27.19], [2.13, 6.65, 26.9], [-5.89, 5.77, 50.88], [-4.1, 8.32, 50.89], [-1.73, 9.15, 50.56], [-4.19, 6.48, 50.54], [-2.13, 6.77, 50.36], [-3.77, 4.44, 50.36], [-4.97, 9.21, 48.92], [-7.03, 6.31, 48.91], [-1.09, 6.39, 48.86], [-3.06, 3.59, 48.86], [-2.77, 9.87, 48.88], [1.31, 2.59, 48.94], [-1.37, 4.5, 48.95], [-0.23, 8.08, 49.21], [-4.63, 6.8, 48.82], [3.13, 5.7, 49.01], [-2.08, 6.9, 47.42], [0.41, 5.85, 47.65], [-2.05, 2.36, 47.66], [-3.88, 4.35, 47.43], [0.07, 3.48, 47.46], [-2.04, 9.36, 46.94], [-4.06, 6.39, 46.97], [2.32, 6.28, 47.46], [-5.86, 5.88, 46.78], [-0.03, 0.92, 46.82], [2.44, 4.41, 46.82], [-4.18, 8.26, 46.78], [-2.89, 3.29, 45.37], [-0.74, 6.32, 45.38], [-7.18, 6.41, 45.35], [-5.11, 9.33, 45.35], [-0.84, 4.12, 45.45], [-0.85, 8.51, 45.33], [-3.34, 10.27, 45.34], [1.61, 2.38, 45.32], [1.56, 6.82, 45.39], [-3.31, 5.85, 45.38], [-0.05, 0.96, 43.91], [-5.89, 5.89, 43.92], [-4.2, 8.28, 43.92], [2.39, 4.42, 43.92], [-1.94, 9.29, 43.6], [0.13, 3.43, 43.59], [2.21, 6.36, 43.59], [-4.01, 6.35, 43.6], [0.32, 5.89, 43.27], [-2.12, 6.82, 43.28], [-3.83, 4.42, 43.28], [-2.12, 2.42, 43.28], [-5.05, 9.28, 41.82], [-7.12, 6.35, 41.82], [-0.9, 6.36, 41.82], [-2.97, 3.43, 41.82], [-2.98, 10.02, 41.82], [1.18, 2.69, 41.82], [-1.28, 4.43, 41.82], [-0.52, 8.29, 41.82], [-4.67, 6.82, 41.82], [2.87, 5.89, 41.82], [-2.13, 6.82, 40.37], [0.32, 5.89, 40.37], [-2.12, 2.42, 40.37], [-3.83, 4.42, 40.37], [0.13, 3.42, 40.05], [-1.94, 9.29, 40.05], [-4.01, 6.36, 40.04], [2.21, 6.35, 40.05], [-5.89, 5.89, 39.73], [-0.05, 0.96, 39.73], [2.39, 4.42, 39.73], [-4.2, 8.29, 39.73], [-2.97, 3.42, 38.27], [-0.9, 6.35, 38.27], [-7.12, 6.36, 38.27], [-5.05, 9.29, 38.27], [-0.91, 4.16, 38.27], [-0.89, 8.55, 38.27], [-3.35, 10.29, 38.27], [1.55, 2.42, 38.27], [1.55, 6.82, 38.27], [-3.35, 5.89, 38.27], [-0.05, 0.96, 36.82], [-5.89, 5.89, 36.82], [-4.2, 8.28, 36.82], [2.39, 4.42, 36.82], [-1.94, 9.29, 36.5], [0.13, 3.43, 36.5], [2.21, 6.36, 36.5], [-4.01, 6.35, 36.5], [0.32, 5.89, 36.18], [-2.12, 6.82, 36.18], [-3.83, 4.42, 36.18], [-2.12, 2.42, 36.18], [-4.97, 9.15, 34.72], [-7.0, 6.32, 34.77], [-0.95, 6.41, 34.76], [-3.03, 3.46, 34.75], [-2.92, 9.98, 34.64], [1.22, 2.65, 34.77], [-1.26, 4.41, 34.75], [-0.46, 8.24, 34.78], [-4.67, 6.82, 34.71], [2.9, 5.87, 34.71], [-2.11, 6.79, 33.28], [0.35, 5.88, 33.31], [-2.1, 2.4, 33.31], [-3.79, 4.43, 33.29], [0.05, 3.49, 33.14], [-2.01, 9.33, 32.64], [-3.87, 6.29, 32.65], [2.13, 6.39, 33.09], [-5.82, 5.85, 32.42], [-0.01, 1.02, 32.67], [2.34, 4.36, 32.68], [-4.13, 8.22, 32.43], [-2.88, 3.37, 31.26], [-0.81, 6.31, 31.18], [-7.27, 6.36, 31.29], [-5.14, 9.47, 31.23], [-0.68, 4.03, 31.23], [-0.75, 8.46, 31.17], [-3.44, 10.35, 31.14], [-6.51, 8.1, 30.94], [1.59, 6.78, 31.25], [-3.1, 5.71, 31.09], [-0.08, 0.82, 29.67], [2.47, 4.46, 29.76], [0.43, 3.32, 29.48], [2.11, 6.61, 29.47], [0.27, 5.7, 29.25], [-2.0, 2.58, 29.32]], "relaxed_positions_A": [[-4.14, 6.3, 7.36], [-2.06, 7.45, 6.71], [-2.07, 8.83, 8.81], [-4.14, 10.28, 8.98], [-4.14, 5.91, 11.05], [-2.07, 7.37, 10.95], [-2.07, 8.79, 13.06], [-4.15, 10.26, 13.06], [-4.15, 5.86, 15.13], [-2.07, 7.33, 15.13], [-2.07, 8.79, 17.2], [-4.15, 10.26, 17.2], [-4.15, 5.86, 19.27], [-2.07, 7.33, 19.27], [-2.07, 8.79, 21.35], [-4.15, 10.26, 21.35], [-4.14, 5.87, 23.4], [-2.04, 7.32, 23.42], [-1.96, 8.77, 25.49], [-4.01, 10.22, 25.42], [-4.07, 6.37, 27.14], [-2.15, 7.72, 27.78], [0.01, 0.44, 7.36], [-6.21, 7.45, 6.71], [2.08, 2.96, 8.81], [0.01, 4.42, 8.98], [0.0, 0.05, 11.05], [-6.21, 7.37, 10.95], [2.07, 2.93, 13.06], [0.0, 4.4, 13.06], [0.0, 0.0, 15.13], [-6.22, 7.33, 15.13], [2.07, 2.93, 17.2], [0.0, 4.4, 17.2], [0.0, 0.0, 19.27], [-6.22, 7.33, 19.27], [2.07, 2.93, 21.35], [0.0, 4.4, 21.35], [0.01, 0.04, 23.41], [-6.2, 7.37, 23.45], [2.1, 3.08, 25.46], [-0.12, 4.33, 25.49], [-7.97, 5.89, 27.42], [-6.19, 7.59, 27.6], [0.01, 6.3, 7.36], [-2.06, 1.59, 6.71], [-2.07, 2.96, 8.81], [-4.14, 4.42, 8.98], [0.0, 5.91, 11.05], [-2.07, 1.51, 10.95], [-2.07, 2.93, 13.06], [-4.15, 4.4, 13.06], [0.0, 5.86, 15.13], [-2.07, 1.47, 15.13], [-2.07, 2.93, 17.2], [-4.15, 4.4, 17.2], [0.0, 5.86, 19.27], [-2.07, 1.47, 19.27], [-2.07, 2.93, 21.35], [-4.15, 4.4, 21.35], [0.01, 5.82, 23.42], [2.05, 7.3, 23.35], [-2.11, 2.83, 25.5], [-4.08, 4.46, 25.54], [-0.35, 6.16, 27.22], [2.12, 6.66, 26.91], [-5.9, 5.77, 50.88], [-4.1, 8.32, 50.89], [-1.73, 9.15, 50.56], [-4.19, 6.48, 50.54], [-2.13, 6.77, 50.36], [-3.77, 4.44, 50.36], [-4.97, 9.21, 48.92], [-7.03, 6.31, 48.91], [-1.1, 6.38, 48.86], [-3.06, 3.59, 48.86], [-2.78, 9.87, 48.89], [1.31, 2.59, 48.94], [-1.37, 4.49, 48.95], [-0.24, 8.08, 49.21], [-4.63, 6.79, 48.83], [3.13, 5.7, 49.01], [-2.08, 6.9, 47.43], [0.41, 5.85, 47.65], [-2.05, 2.35, 47.66], [-3.88, 4.35, 47.43], [0.06, 3.48, 47.46], [-2.04, 9.35, 46.94], [-4.07, 6.39, 46.97], [2.32, 6.28, 47.46], [-5.86, 5.88, 46.78], [-0.03, 0.92, 46.82], [2.43, 4.41, 46.82], [-4.18, 8.26, 46.78], [-2.89, 3.29, 45.38], [-0.74, 6.32, 45.38], [-7.18, 6.41, 45.35], [-5.11, 9.33, 45.35], [-0.85, 4.11, 45.45], [-0.85, 8.51, 45.33], [-3.34, 10.27, 45.34], [1.61, 2.38, 45.32], [1.56, 6.82, 45.39], [-3.31, 5.85, 45.38], [-0.06, 0.96, 43.92], [-5.89, 5.89, 43.92], [-4.2, 8.28, 43.92], [2.39, 4.42, 43.92], [-1.94, 9.28, 43.6], [0.13, 3.42, 43.6], [2.21, 6.35, 43.6], [-4.01, 6.35, 43.6], [0.32, 5.89, 43.28], [-2.13, 6.82, 43.28], [-3.83, 4.42, 43.28], [-2.12, 2.42, 43.28], [-5.05, 9.28, 41.82], [-7.12, 6.35, 41.82], [-0.9, 6.35, 41.82], [-2.98, 3.42, 41.82], [-2.98, 10.02, 41.82], [1.18, 2.69, 41.82], [-1.28, 4.43, 41.82], [-0.53, 8.28, 41.82], [-4.67, 6.82, 41.82], [2.86, 5.89, 41.82], [-2.13, 6.82, 40.37], [0.32, 5.89, 40.37], [-2.12, 2.42, 40.37], [-3.83, 4.42, 40.37], [0.13, 3.42, 40.05], [-1.94, 9.29, 40.05], [-4.01, 6.35, 40.05], [2.21, 6.35, 40.05], [-5.9, 5.89, 39.73], [-0.05, 0.96, 39.73], [2.39, 4.42, 39.73], [-4.2, 8.29, 39.73], [-2.98, 3.42, 38.27], [-0.9, 6.35, 38.27], [-7.12, 6.35, 38.27], [-5.05, 9.29, 38.27], [-0.91, 4.16, 38.27], [-0.9, 8.55, 38.27], [-3.36, 10.29, 38.27], [1.55, 2.42, 38.27], [1.55, 6.82, 38.27], [-3.35, 5.89, 38.27], [-0.06, 0.96, 36.82], [-5.89, 5.89, 36.82], [-4.2, 8.28, 36.82], [2.39, 4.42, 36.82], [-1.94, 9.28, 36.5], [0.13, 3.42, 36.5], [2.21, 6.35, 36.5], [-4.01, 6.35, 36.5], [0.32, 5.89, 36.18], [-2.13, 6.82, 36.18], [-3.83, 4.42, 36.18], [-2.12, 2.42, 36.18], [-4.96, 9.14, 34.71], [-7.0, 6.32, 34.77], [-0.95, 6.4, 34.75], [-3.03, 3.46, 34.75], [-2.93, 9.98, 34.66], [1.23, 2.65, 34.78], [-1.26, 4.41, 34.75], [-0.47, 8.25, 34.78], [-4.67, 6.81, 34.71], [2.89, 5.88, 34.72], [-2.11, 6.8, 33.28], [0.34, 5.89, 33.32], [-2.11, 2.4, 33.32], [-3.79, 4.43, 33.3], [0.07, 3.49, 33.13], [-2.01, 9.31, 32.67], [-3.88, 6.29, 32.66], [2.13, 6.39, 33.08], [-5.83, 5.85, 32.45], [-0.02, 1.02, 32.68], [2.34, 4.36, 32.69], [-4.14, 8.22, 32.47], [-2.88, 3.37, 31.27], [-0.82, 6.31, 31.18], [-7.27, 6.36, 31.31], [-5.14, 9.46, 31.24], [-0.69, 4.04, 31.24], [-0.75, 8.46, 31.19], [-3.44, 10.34, 31.17], [-6.54, 8.11, 30.98], [1.58, 6.78, 31.25], [-3.1, 5.71, 31.1], [-0.08, 0.81, 29.69], [2.46, 4.45, 29.78], [0.42, 3.34, 29.5], [2.13, 6.61, 29.48], [0.26, 5.68, 29.26], [-1.99, 2.58, 29.34]], "largest_force_eV_per_A": 0.062}, "notes_on_the_results": {"warnings": ["Y₂Ti₂O₇'s bare levels, and so the dipole, are those of its partly filled plane, and may be far from a real surface's. So may the line-up, where the crystals hardly bond."]}, "run_times": ["structure search with the learned potential PET-MAD and D3 (198 atoms): 438 s on 16 vCPUs (AMD EPYC).", "r²SCAN+rVV10 potentials and edges of a bulk crystal in our DFT code, 2 runs (2 to 22 atoms): 8 to 13 s each on 16 vCPUs (AMD EPYC, Intel Xeon).", "HSE06 band edges of a bulk crystal in our DFT code (2 atoms): 7 s on 16 vCPUs (Intel Xeon).", "HSE06 band edges of a bulk crystal in our DFT code (22 atoms): 8 s on 60 vCPUs (AMD EPYC).", "r²SCAN+rVV10 relaxation of a slab in our DFT code, 3 runs (66 to 198 atoms): 29 to 460 s each on 16 vCPUs (AMD EPYC, Intel Xeon).", "r²SCAN+rVV10 single point of a slab in our DFT code, 3 runs (66 to 198 atoms): 47 to 235 s each on 16 vCPUs (AMD EPYC)."]}